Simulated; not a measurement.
{"formula": "Zr3SnO4F6", "space_group": "Fm-3m", "property": "lattice thermal conductivity", "of": {"temperature_K": 300}, "method": {"name": "harmonic phonons by finite displacements in r²SCAN", "program": "Our DFT code for the forces and phonopy 4.13 for the interpolation, with our own scripts for the force constants and sums", "known_error": "In our tests of r²SCAN, 11 of 136 crystals with a measured structure had an imaginary mode, and in 7 crystals whose lowest mode was at 20i to 73i cm⁻¹, VASP's lay within 9 cm⁻¹ of it."}, "notes": ["The values leave out spin–orbit coupling.", "The remaining notes are on the crystal's structure and ground state.", "The gap in r²SCAN is typically 20 to 30% too narrow, by our tests."], "caution": "Some of these results are doubtful; see the notes after them.", "values": {"conductivity_W_per_m_K": null}, "structure": {"cell": {"a": 10.917}, "sites": [["Zr", "24e", 0.2764, 0, 0], ["Sn", "8c", 0.25, 0.25, 0.25], ["O", "32f", 0.3831, 0.3831, 0.3831], ["F", "48h", 0, 0.1639, 0.1639]], "relaxed_in": "r²SCAN", "starting_structure": "a guess, made by putting other elements into another crystal's structure, and relaxing or resizing it with learned potentials"}, "ground_state": {"method": "r²SCAN", "program": "our DFT code", "energy_above_hull_meV_per_atom": 0, "magnetic_order": "none"}, "notes_on_the_results": {"notes": ["No conductivity was calculated, since the Boltzmann equation needs every phonon to be real.", "There are imaginary modes at 3 of the 3 wavevectors that were calculated. The lowest calculated mode is 87i cm⁻¹ at X. It has 71% of its kinetic energy on Sn and 28% on O. Sn moves furthest. So the crystal would distort at 0 K, unless zero-point motion prevents it. Heat can make such a structure stable, which harmonic phonons can't show."]}, "run_times": {"this_property": ["Our DFT code, r²SCAN single point (28 atoms, 4×4×4 k-mesh): 11 s on 4 vCPUs (AMD EPYC).", "Our DFT code, r²SCAN single point, 24 runs: from 14 s (28 atoms, 4×4×4 k-mesh) to 85 s (56 atoms, 32 k-points) on 16 vCPUs (AMD EPYC), summing to 12 min.", "Our DFT code, r²SCAN DFPT permittivity and Born charges with their ground state (28 atoms, 3×3×3 k-mesh, further k-points of its own for the field's response): 17 s on 16 vCPUs (AMD EPYC).", "phonopy, phonon spectrum and thermal properties from given force constants (28 atoms): 6 s on 4 vCPUs (AMD EPYC).", "phonopy, phonon density of states from given force constants (28 atoms): 3 s on 4 vCPUs (AMD EPYC).", "Together these used 3.2 vCPU-hours."]}}